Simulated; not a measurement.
{"formula": "Mg2Pd2In", "space_group": "Fdd2", "property": "orbital make-up of the electronic states", "method": {"name": "r²SCAN, with Löwdin's projections of the states", "program": "our DFT code", "known_error": "In our tests on 61 crystals, our DFT code and VASP agreed within 0.05 eV on a centre and 1 point on a share nine times in ten, but another choice of orbitals often changes a share by 10 to 60% of itself, and typically moves a centre by 0.1 eV, or by 0.3 for an early metal's d and 0.7 for a metal's p."}, "notes": ["Our DFT code projects the states on free atoms' orbitals, made orthogonal by Löwdin's method, and our own script averages over energy, so counts and shares are approximate.", "A shell's centre is the mean energy of the middle 80% of its filled states, over all its element's atoms, and its marks are the means around their 10% and 90% points. Its count includes its share of the bonds, so a formally empty shell has one too.", "Energies are from the Fermi level, and states are counted down to −12 eV, or −17 for In 5s and In 5p. A shell may have gaps between its marks, so its centre is a mean and needn't be a level. Weight in a distant band can pull a mark far out, and the centre too.", "Densities of states are of both spins, and are converged to about 5%, except beside narrow peaks and in dips. Those at the Fermi level are averaged over about 0.1 eV, so beside a steep edge they take in its tail.", "The rest of the states lies in shells that aren't named, such as most elements' outer s, or in no orbital, as between the atoms. Most metals' empty p shells aren't projected on, so their neighbours' counts and shares take in part of that weight.", "These states are calculated without spin–orbit coupling, which would split In 5p."], "caution": "The crystal's structure or ground state is in some doubt; see the notes after the results.", "structure": {"cell": {"a": 9.899, "b": 13.768, "c": 5.261}, "sites": [["Mg", "16b", 0.0584, 0.2033, 0], ["Pd", "16b", 0.0628, 0.1142, 0.5462], ["In", "8a", 0, 0, 0.1513]], "relaxed_in": "r²SCAN", "starting_structure": "a guess, made by putting other elements into a known structure and scaling its cell"}, "values": {"filled_shells": {"Pd 4d": {"electrons_per_atom": 9.5, "centre_eV": -3.0, "lower_mark_eV": -4.3, "upper_mark_eV": -1.8}, "In 5s": {"electrons_per_atom": 1.4, "centre_eV": -5.91, "lower_mark_eV": -7.8, "upper_mark_eV": -1.3}, "In 5p": {"electrons_per_atom": 2.9, "centre_eV": -2.87, "lower_mark_eV": -5.3, "upper_mark_eV": -0.4}}, "states_at_the_fermi_level_per_eV_per_atom": 0.35, "mean_states_per_eV_per_atom_in_ranges_from_the_fermi_level": {"−1.5 to 0 eV": 0.38, "−0.3 to 0 eV": 0.37, "0 to 0.3 eV": 0.28, "0 to 1.5 eV": 0.26}, "shares_at_the_fermi_level_percent": {"In 5p": 40, "Pd 4d": 27, "In 5s": 4, "the rest": 29}, "states_at_the_fermi_level_per_eV_per_atom_of_its_element": {"Pd 4d": 0.24, "In 5s": 0.072, "In 5p": 0.71}}, "ground_state": {"method": "r²SCAN", "program": "our DFT code", "energy_above_hull_meV_per_atom": 95, "magnetic_order": "none"}, "notes_on_the_results": {"notes": ["Within 1.5 eV of the Fermi level the density of states, per eV and atom and averaged over about 0.1 eV, is highest (0.45) at the lower end of that range. Within 1.5 eV of the Fermi level it is lowest (0.18) at +0.90 eV.", "The remaining notes are on the crystal's structure and ground state.", "The crystal's relaxation moved far from the starting structure.", "Another structure of this formula, one built by analogy with a form of Ca₂Pd₂In, in space group R-3m, lies 66 meV per atom below the crystal."]}, "run_times": {"this_property": ["Our DFT code, r²SCAN single point with density of states (10 atoms, 8×8×8 k-mesh, 15×15×15 k-mesh for the density of states): 1.9 min on 16 vCPUs (Intel Xeon)."]}}